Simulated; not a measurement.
{"material": "I4/mcm Fe₂B(001) on P-3m1 MgI₂(0001)", "family": "metals on semiconductors and insulators", "design": {"substrate": "MgI2", "film": "Fe2B", "fit": 1}, "method": "One abrupt interface between two stoichiometric slabs in vacuum, at 0 K, with the film strained to the substrate. Indices are on the axes of each space group's standard setting. Each crystal was relaxed beforehand in r²SCAN+rVV10 in VASP. The learned potential PET-MAD ranked its faces and endings, and with D3 chose the arrangement, and but for magnetic metals and some other magnets set the film's thinning and inner displacements and each slab's far face, which DFT holds as they are. r²SCAN+rVV10 in our DFT code (PAW, 480 eV, dipole correction) relaxed up to 6 Å on each side of the interface, and the same atoms of each slab alone, for up to three pairs of endings. The values are those of the pair with the highest work of separation less the cost of its two cuts, which is the potential's less what the bare slabs gain in DFT. Band edges are those of the unstrained bulk crystals in HSE06, plus any spin–orbit shift from r²SCAN in VASP, lined up by the atoms' potentials in each slab's middle, and followed to the interface along any field there.", "check_against_measurements": {"summary": "The barriers were compared with published measurements on 249 pairs, whatever face was measured and with a pair's two barriers related by its measured gap, and were 0.45 eV off for electrons and 0.53 for holes (root mean square), with the largest misses on wide gaps. Their differences between two substrates under one metal beat predicting none, though for electrons only narrowly without the gaps of over 5 eV, but those between two metals on one substrate didn't: they were 0.44 eV off against 0.38, though 70% of those measured at 0.2 eV or more had the right sign. The works were compared with those of 62 pairs, mostly from liquid drops on ceramics or glass and then raised by 28% (the median by which the solid metals' calculated surface energies exceed their liquids' measured surface tensions), and were 0.76 J/m² too high on average, most of all on nitrides, SiC and diamond, and their differences were worse than predicting none (1.04 against 0.54 J/m²). The dipole is unchecked. Where two metals' barriers were calculated to differ by 0.65 eV or more, the measured difference was typically a third of that, so a ranking of metals is the calculation's, and may not hold in real contacts. The 25 electron barriers that were calculated at 0.6 eV or less, with 1.5 eV or more for holes, were 0.5 eV too low on average. About a fifth of the library was added after this comparison: most of its magnets, ordered alloys and semimetals, every crystal of over 24 atoms, and those with Pr, Nd or a noble gas. Eleven electron barriers with those metals, seven of them Cr's, were then 0.77 eV off, or 0.43 without Cr on BN, which was 2.2 eV too low. Three more were stopped unfinished.", "properties": {"electron barrier": {"bar": "missed, with an error in a change of substrate of 0.63 eV, against a bar of 0.40 and 1.31 for predicting no change", "least_change_taken_as_resolved": "0.65 eV"}, "hole barrier": {"bar": "missed, with an error in a change of substrate of 0.80 eV, against a bar of 0.40 and 1.71 for predicting no change", "least_change_taken_as_resolved": "0.8 eV"}}, "failed": {"a barrier's change between two metals on one substrate": "an error of 0.44 eV, against a bar of 0.40 and 0.38 for predicting no change", "work of separation": "an error in a change of 1.04 J/m², against a bar of 0.45 and 0.54 for predicting no change"}}, "known_limit": "Against measurements of liquid metals on crystals with a gap, this method's works of separation did worse than predicting no change. They are those of ideal, clean faces, and can be many times the measured ones, above all on diamond, SiC and nitrides.", "warnings": ["Nothing tests how far the two crystals would react in time, or whether this interface could be grown. Other faces, endings or oxygen contents can give very different values."], "substrate": {"formula": "MgI2", "space_group": "P-3m1", "lattice_lengths_A": [4.155, 4.155, 6.869], "face": "(0001)", "cells_in_the_ending": 1, "outer_planes_before_relaxing": "I, Mg at 1.7 Å", "on_the_relaxed_bare_face": "each element's outermost atom lies at a depth of 0.0 Å for I and 1.7 Å for Mg", "hse06_gap_eV": 4.14, "r2scan_rvv10_gap_without_spin_orbit_coupling_eV": 4.08, "spin_orbit_coupling_included": true, "bare_ionisation_energy_eV": 6.64, "bare_electron_affinity_eV": 2.5}, "film": {"formula": "Fe2B", "space_group": "I4/mcm", "lattice_lengths_A": [5.081, 5.081, 4.226], "face": "(001)", "cells_in_the_ending": 1, "outer_planes_before_relaxing": "B₂, Fe₄ at 1.1 Å, B₂ at 2.1 Å", "on_the_relaxed_bare_face": "each element's outermost atom lies at a depth of 0.0 Å for B and 0.7 Å for Fe", "note": "The lattice lengths are the unstrained crystal's, and the bare levels the strained film's.", "bare_work_function_eV": 5.39}, "fit": "3 cells of Fe₂B(001) on 5 of MgI₂(0001), with [1-10] along [1-100], in 74.8 Å² and 153 atoms; the film is strained by +0.2% and −3.6% in the plane and +1.9% along its normal", "values": {"electron_barrier_eV": 2.62, "hole_barrier_eV": 1.52, "work_of_separation_J_per_m2": 0.28, "shortest_distance_across_A": 3.8, "interface_dipole_eV": 0.27}, "standard_errors": {"electron_barrier_eV": 0.14, "hole_barrier_eV": 0.14, "interface_dipole_eV": 0.1, "shortest_distance_across_A": 0.11}, "definitions": {"electron_barrier_eV": "The substrate's conduction edge less the Fermi level.", "hole_barrier_eV": "The Fermi level less the substrate's valence edge.", "work_of_separation_J_per_m2": "The energy to part the interface into two relaxed slabs, with the film still strained.", "shortest_distance_across_A": "The shortest distance between an atom of the substrate and one of the film.", "interface_dipole_eV": "How far joining raises the film's levels against the substrate's, from where a common vacuum level puts them.", "standard_errors": "Rough allowances for tied endings, a field in a slab, charge in r²SCAN's bands or a semimetal's gap on the k-mesh. They aren't statistical, and leave out the method's own error."}, "search": ["the learned potential PET-MAD, with D3's dispersion, relaxed 30 placings of 3 pairs of endings, and has a work of separation of 0.23 J/m² for this one", "MgI₂ ends, before relaxing and in one cell of its face, in I, Mg at 1.7 Å", "Fe₂B ends, before relaxing and in one cell of its face, in B₂, Fe₄ at 1.1 Å, B₂ at 2.1 Å", "the potential has no spin, and was given Cr in place of Fe", "in the search, ferromagnetic Fe₂B kept its bulk's structure throughout"], "other_endings": ["in the same DFT with Fe₂B ending in B, Fe₄ at 1.1 Å, B₂ at 2.1 Å (the cut goes through a plane of B₂, and leaves it partly filled, with B), which ranks 0.35 J/m² behind: electron barrier 2.34 eV, hole barrier 1.80 eV, dipole +0.48 eV and work of separation 0.28 J/m², with a bare work function of 5.31 eV for Fe₂B and B–I nearest across (its joined cell's furthest atom, of B, moved 0.36 Å)", "in the same DFT with Fe₂B ending in Fe₄, B₂ at 1.1 Å, Fe₄ at 2.1 Å, which ranks 0.71 J/m² behind: electron barrier 0.94 eV, hole barrier 3.20 eV, dipole +1.46 eV and work of separation 0.34 J/m², with a bare work function of 4.90 eV for Fe₂B and Fe–I nearest across (its joined cell's furthest atom, of B, moved 0.20 Å)", "another pair of endings ties with the first, in this ranking or in the potential's alone, so its values could have come first"], "bonding": "shortest distance across 3.80 Å (B–I, the film's atom first); contacts within 1.17 times their covalent radii and 0.7 Å of both atoms' shortest: none", "structure": {"cell_A": [[0.0, 7.197, 0.0], [-10.388, -3.599, 0.0], [0.0, 0.0, 46.08]], "symbols": "I Mg I I Mg I I Mg I I Mg I I Mg I I Mg I I Mg I I Mg I I Mg I I Mg I I Mg I I Mg I I Mg I I Mg I I Mg I Fe Fe Fe Fe B B Fe Fe Fe Fe B B Fe Fe Fe Fe B B Fe Fe Fe Fe B B Fe Fe Fe Fe B B Fe Fe Fe Fe B B Fe Fe Fe Fe B B Fe Fe Fe Fe B B Fe Fe Fe Fe B B Fe Fe Fe Fe B B Fe Fe Fe Fe B B Fe Fe Fe Fe B B Fe Fe Fe Fe B B Fe Fe Fe Fe B B Fe Fe Fe Fe B B Fe Fe Fe Fe B B Fe Fe Fe Fe B B Fe Fe Fe Fe B B", "substrate_atoms": 45, "positions_from_the_learned_potential_A": [[-6.24, 1.2, 7.01], [-8.32, -0.01, 8.67], [-8.32, 2.39, 10.33], [-6.23, 1.2, 13.85], [-8.31, 0.0, 15.51], [-8.31, 2.4, 17.18], [-6.21, 1.25, 20.69], [-8.28, 0.04, 22.34], [-8.3, 2.44, 23.99], [-2.08, 1.2, 7.01], [-4.16, -0.01, 8.67], [-4.16, 2.39, 10.33], [-2.08, 1.2, 13.85], [-4.16, 0.0, 15.51], [-4.16, 2.4, 17.18], [-2.07, 1.24, 20.67], [-4.14, 0.04, 22.35], [-4.13, 2.44, 23.99], [-4.16, 4.79, 7.01], [-6.24, 3.59, 8.67], [-6.24, -1.2, 10.33], [-4.16, 4.8, 13.85], [-6.23, 3.6, 15.51], [-6.23, -1.2, 17.18], [-4.14, 4.84, 20.68], [-6.21, 3.65, 22.36], [-6.21, -1.14, 24.02], [-8.31, -2.4, 7.01], [-0.0, 7.19, 8.67], [-0.0, 2.39, 10.33], [-8.31, -2.4, 13.85], [0.0, 0.0, 15.51], [-0.0, 2.4, 17.18], [-8.28, -2.36, 20.68], [-10.37, -3.56, 22.33], [-10.36, -1.16, 23.98], [-0.0, 4.79, 7.01], [-2.08, 3.59, 8.67], [-2.08, 5.99, 10.33], [-0.0, 4.8, 13.85], [-2.08, 3.6, 15.51], [-2.08, 6.0, 17.18], [-10.37, 1.24, 20.67], [-2.05, 3.64, 22.33], [-2.06, 6.04, 23.99], [-5.0, 2.68, 39.07], [-3.85, -0.91, 39.07], [-6.15, -2.12, 39.07], [-2.69, 3.89, 39.07], [-4.42, 0.88, 37.99], [-4.42, 4.48, 37.99], [-5.0, -0.91, 36.91], [-3.85, 2.68, 36.91], [-2.69, 5.08, 36.91], [-6.15, 3.89, 36.91], [-4.42, 4.48, 35.84], [-4.42, 0.88, 35.84], [-5.0, 2.68, 34.76], [-3.85, -0.91, 34.76], [-6.15, -2.12, 34.76], [-2.69, 3.89, 34.76], [-0.96, 4.48, 33.68], [-4.42, 4.48, 33.68], [-5.0, -0.91, 32.61], [-3.85, 2.68, 32.61], [-2.69, 5.08, 32.61], [-6.15, 3.89, 32.61], [-4.42, 4.48, 31.53], [-0.96, 4.48, 31.53], [-5.0, 2.68, 30.46], [-3.85, -0.91, 30.46], [-6.15, -2.12, 30.46], [-2.69, 3.89, 30.46], [-0.96, 4.48, 29.38], [-4.42, 4.48, 29.38], [-5.0, -0.91, 28.3], [-3.85, 2.68, 28.3], [-2.69, 5.08, 28.3], [-6.15, 3.89, 28.3], [-4.42, 4.48, 27.23], [-0.96, 4.48, 27.23], [-1.53, 6.28, 39.07], [-0.38, 2.68, 39.07], [-2.69, 1.48, 39.07], [-9.62, -3.31, 39.07], [-0.96, 4.48, 37.99], [-0.96, 0.88, 37.99], [-1.53, 2.68, 36.91], [-0.38, 6.28, 36.91], [-9.62, -2.12, 36.91], [-2.69, 0.29, 36.91], [-0.96, 0.88, 35.84], [-0.96, 4.48, 35.84], [-1.53, 6.28, 34.76], [-0.38, 2.68, 34.76], [-2.69, 1.48, 34.76], [-9.62, -3.31, 34.76], [-7.88, -2.71, 33.68], [-0.96, 0.88, 33.68], [-1.53, 2.68, 32.61], [-0.38, 6.28, 32.61], [-9.62, -2.12, 32.61], [-2.69, 0.29, 32.61], [-0.96, 0.88, 31.53], [-7.88, -2.71, 31.53], [-1.53, 6.28, 30.46], [-0.38, 2.68, 30.46], [-2.69, 1.48, 30.46], [-9.62, -3.31, 30.46], [-7.88, -2.71, 29.38], [-0.96, 0.88, 29.38], [-1.53, 2.68, 28.3], [-0.38, 6.28, 28.3], [-9.62, -2.12, 28.3], [-2.69, 0.29, 28.3], [-0.96, 0.88, 27.23], [-7.88, -2.71, 27.23], [-8.46, -0.91, 39.07], [-7.31, 2.68, 39.07], [-9.62, 1.48, 39.07], [-6.15, 0.29, 39.07], [-7.88, -2.71, 37.99], [-7.88, 0.88, 37.99], [-8.46, 2.68, 36.91], [-7.31, -0.91, 36.91], [-6.15, 1.48, 36.91], [-9.62, 0.29, 36.91], [-7.88, 0.88, 35.84], [-7.88, -2.71, 35.84], [-8.46, -0.91, 34.76], [-7.31, 2.68, 34.76], [-9.62, 1.48, 34.76], [-6.15, 0.29, 34.76], [-4.42, 0.88, 33.68], [-7.88, 0.88, 33.68], [-8.46, 2.68, 32.61], [-7.31, -0.91, 32.61], [-6.15, 1.48, 32.61], [-9.62, 0.29, 32.61], [-7.88, 0.88, 31.53], [-4.42, 0.88, 31.53], [-8.46, -0.91, 30.46], [-7.31, 2.68, 30.46], [-9.62, 1.48, 30.46], [-6.15, 0.29, 30.46], [-4.42, 0.88, 29.38], [-7.88, 0.88, 29.38], [-8.46, 2.68, 28.3], [-7.31, -0.91, 28.3], [-6.15, 1.48, 28.3], [-9.62, 0.29, 28.3], [-7.88, 0.88, 27.23], [-4.42, 0.88, 27.23]], "relaxed_positions_A": [[-6.24, 1.2, 7.01], [-8.32, -0.01, 8.67], [-8.32, 2.39, 10.33], [-6.23, 1.2, 13.85], [-8.31, 0.0, 15.51], [-8.31, 2.4, 17.18], [-6.21, 1.24, 20.72], [-8.29, 0.04, 22.39], [-8.3, 2.44, 24.06], [-2.08, 1.2, 7.01], [-4.16, -0.01, 8.67], [-4.16, 2.39, 10.33], [-2.08, 1.2, 13.85], [-4.16, 0.0, 15.51], [-4.16, 2.4, 17.18], [-2.06, 1.24, 20.71], [-4.14, 0.04, 22.39], [-4.13, 2.45, 24.06], [-4.16, 4.79, 7.01], [-6.24, 3.59, 8.67], [-6.24, -1.2, 10.33], [-4.16, 4.8, 13.85], [-6.23, 3.6, 15.51], [-6.23, -1.2, 17.18], [-4.14, 4.84, 20.72], [-6.21, 3.65, 22.39], [-6.22, -1.15, 24.07], [-8.31, -2.4, 7.01], [-0.0, 7.19, 8.67], [-0.0, 2.39, 10.33], [-8.31, -2.4, 13.85], [0.0, 0.0, 15.51], [0.0, 2.4, 17.18], [-8.29, -2.36, 20.72], [-10.38, -3.56, 22.38], [-10.37, -1.16, 24.06], [-0.0, 4.79, 7.01], [-2.08, 3.59, 8.67], [-2.08, 5.99, 10.33], [0.0, 4.8, 13.85], [-2.08, 3.6, 15.51], [-2.08, 6.0, 17.18], [-10.37, 1.24, 20.71], [-2.06, 3.64, 22.38], [-2.06, 6.04, 24.06], [-5.0, 2.68, 38.99], [-3.85, -0.91, 38.99], [-6.15, -2.12, 38.99], [-2.69, 3.89, 38.99], [-4.42, 0.88, 37.91], [-4.42, 4.48, 37.91], [-5.0, -0.91, 36.84], [-3.85, 2.68, 36.84], [-2.69, 5.08, 36.84], [-6.15, 3.89, 36.84], [-4.42, 4.48, 35.76], [-4.42, 0.88, 35.76], [-5.0, 2.68, 34.68], [-3.85, -0.91, 34.68], [-6.15, -2.12, 34.68], [-2.69, 3.89, 34.68], [-0.96, 4.48, 33.61], [-4.42, 4.48, 33.61], [-5.0, -0.91, 32.53], [-3.85, 2.68, 32.53], [-2.69, 5.08, 32.53], [-6.15, 3.89, 32.53], [-4.42, 4.48, 31.47], [-0.96, 4.48, 31.46], [-4.99, 2.68, 30.39], [-3.85, -0.92, 30.39], [-6.15, -2.11, 30.39], [-2.69, 3.88, 30.39], [-0.96, 4.48, 29.37], [-4.42, 4.48, 29.37], [-4.98, -0.91, 28.21], [-3.87, 2.68, 28.2], [-2.69, 5.07, 28.22], [-6.15, 3.89, 28.23], [-4.42, 4.48, 27.51], [-0.96, 4.48, 27.51], [-1.53, 6.28, 38.99], [-0.38, 2.68, 38.99], [-2.69, 1.48, 38.99], [-9.62, -3.31, 38.99], [-0.96, 4.48, 37.91], [-0.96, 0.88, 37.91], [-1.53, 2.68, 36.84], [-0.38, 6.28, 36.84], [-9.62, -2.12, 36.84], [-2.69, 0.29, 36.84], [-0.96, 0.88, 35.76], [-0.96, 4.48, 35.76], [-1.53, 6.28, 34.68], [-0.38, 2.68, 34.68], [-2.69, 1.48, 34.68], [-9.62, -3.31, 34.68], [-7.88, -2.71, 33.61], [-0.96, 0.88, 33.61], [-1.53, 2.68, 32.53], [-0.38, 6.28, 32.53], [-9.62, -2.12, 32.53], [-2.69, 0.29, 32.53], [-0.96, 0.88, 31.47], [-7.88, -2.71, 31.46], [-1.53, 6.28, 30.39], [-0.39, 2.68, 30.39], [-2.69, 1.49, 30.39], [-9.62, -3.32, 30.39], [-7.88, -2.71, 29.37], [-0.96, 0.88, 29.37], [-1.51, 2.68, 28.21], [-0.4, 6.28, 28.21], [-9.62, -2.13, 28.22], [-2.69, 0.3, 28.23], [-0.96, 0.88, 27.51], [-7.88, -2.71, 27.51], [-8.46, -0.91, 38.99], [-7.31, 2.68, 38.99], [-9.62, 1.48, 38.99], [-6.15, 0.29, 38.99], [-7.88, -2.71, 37.91], [-7.88, 0.88, 37.91], [-8.46, 2.68, 36.84], [-7.31, -0.91, 36.84], [-6.15, 1.48, 36.84], [-9.62, 0.29, 36.84], [-7.88, 0.88, 35.76], [-7.88, -2.71, 35.76], [-8.46, -0.91, 34.68], [-7.31, 2.68, 34.68], [-9.62, 1.48, 34.68], [-6.15, 0.29, 34.68], [-4.42, 0.88, 33.61], [-7.88, 0.88, 33.61], [-8.46, 2.68, 32.53], [-7.31, -0.91, 32.53], [-6.15, 1.48, 32.53], [-9.62, 0.29, 32.53], [-7.88, 0.88, 31.47], [-4.42, 0.88, 31.46], [-8.45, -0.91, 30.39], [-7.32, 2.68, 30.39], [-9.61, 1.49, 30.39], [-6.15, 0.28, 30.39], [-4.42, 0.88, 29.37], [-7.88, 0.89, 29.37], [-8.44, 2.68, 28.2], [-7.33, -0.92, 28.2], [-6.15, 1.47, 28.23], [-9.62, 0.3, 28.23], [-7.88, 0.88, 27.51], [-4.42, 0.88, 27.51]], "largest_force_eV_per_A": 0.057}, "run_times": ["structure search with the learned potential PET-MAD and D3 (153 atoms): 232 s on 16 vCPUs (AMD EPYC).", "r²SCAN+rVV10 potentials and edges of a bulk crystal in our DFT code (3 atoms): 5 s on 16 vCPUs (AMD EPYC).", "HSE06 band edges of a bulk crystal in our DFT code (3 atoms): 6 s on 16 vCPUs (AMD EPYC).", "r²SCAN+rVV10 relaxation of a slab in our DFT code, 9 runs (45 to 153 atoms): 38 to 5,364 s each on 16 vCPUs (Intel Xeon).", "r²SCAN+rVV10 single point of a slab in our DFT code, 3 runs (153 atoms): 538 to 1,184 s each on 60 vCPUs (AMD EPYC, Intel Xeon).", "r²SCAN+rVV10 single point of a slab in our DFT code, 4 runs (45 to 108 atoms): 92 to 509 s each on 16 vCPUs (Intel Xeon)."]}